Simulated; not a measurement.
{"material": "P6₃/mmc MoTe₂(0001) on C2/m MgV₂O₆(201)", "family": "junctions of semiconductors and insulators", "design": {"substrate": "MgV2O6", "film": "MoTe2", "fit": 1}, "method": "One abrupt interface between two stoichiometric slabs in vacuum, at 0 K, with the film strained to the substrate. Indices are on the axes of each space group's standard setting. Each crystal was relaxed beforehand in r²SCAN+rVV10 in VASP. The learned potential PET-MAD ranked its faces and endings, and with D3 chose the arrangement, and but for magnetic metals and some other magnets set the film's thinning and inner displacements and each slab's far face, which DFT holds as they are. r²SCAN+rVV10 in our DFT code (PAW, 480 eV, dipole correction) relaxed up to 6 Å on each side of the interface, and the same atoms of each slab alone, for up to three pairs of endings. The values are those of the pair with the highest work of separation less the cost of its two cuts, which is the potential's less what the bare slabs gain in DFT. Band edges are those of the unstrained bulk crystals in HSE06, plus any spin–orbit shift from r²SCAN in VASP, lined up by the atoms' potentials in each slab's middle, and followed to the interface along any field there.", "check_against_measurements": {"summary": "The valence offsets were compared with published measurements on 103 pairs, whatever face was measured, and the conduction offsets on 40, many of them derived from measured gaps. They were 0.91 and 0.93 eV off (root mean square). Half of the valence offsets were within 0.38 eV, but 19 missed by over 1 eV, and the worst by 3.9 eV. Sorted afterwards, those with a face that is said to be made neutral by a partly filled plane, or with a warning of a field, did no better than predicting no change, and those with a gap of over 6 eV were about 1.2 eV off. The work and the dipole are unchecked. About a fifth of the library was added after this comparison: most of its magnets, ordered alloys and semimetals, every crystal of over 24 atoms, and those with Pr, Nd or a noble gas.", "properties": {"valence offset": {"bar": "missed, with a mean error in a change of 0.92 eV, against a bar of 0.35 and 1.76 for predicting no change", "least_change_taken_as_resolved": "0.95 eV"}, "conduction offset": {"bar": "missed, with a mean error in a change of 0.70 eV, against a bar of 0.35 and 1.42 for predicting no change", "least_change_taken_as_resolved": "0.95 eV"}}}, "known_limit": "Our DFT code often warns that a k-mesh, which is shifted off Γ, lacks the crystal's symmetry. For 107 bulk crystals with that warning, the HSE06 gaps were within 0.1 eV of VASP's. Its effect on the slabs is untested.", "warnings": ["Nothing tests how far the two crystals would react in time, or whether this interface could be grown. Other faces, endings or oxygen contents can give very different values."], "substrate": {"formula": "MgV2O6", "space_group": "C2/m", "lattice_lengths_A": [9.242, 3.469, 6.634], "face": "(201)", "cells_in_the_ending": 1, "outer_planes_before_relaxing": "O, O at 1.0 Å, MgV₂O at 1.7 Å, O at 1.9 Å", "on_the_relaxed_bare_face": "each element's outermost atom lies at a depth of 0.0 Å for O, 1.5 Å for V and 2.2 Å for Mg", "hse06_gap_eV": 3.98, "r2scan_rvv10_gap_without_spin_orbit_coupling_eV": 2.85, "spin_orbit_coupling_included": false, "bare_ionisation_energy_eV": 9.56, "bare_electron_affinity_eV": 5.58}, "film": {"formula": "MoTe2", "space_group": "P6_3/mmc", "lattice_lengths_A": [3.546, 3.546, 14.239], "face": "(0001)", "cells_in_the_ending": 1, "outer_planes_before_relaxing": "Te, Mo at 1.8 Å", "on_the_relaxed_bare_face": "each element's outermost atom lies at a depth of 0.0 Å for Te and 1.8 Å for Mo", "note": "The lattice lengths are the unstrained crystal's, and the bare levels the strained film's.", "hse06_gap_eV": 1.21, "r2scan_rvv10_gap_without_spin_orbit_coupling_eV": 0.9, "spin_orbit_coupling_included": true, "bare_ionisation_energy_eV": 5.14, "bare_electron_affinity_eV": 3.93}, "fit": "3 cells of MoTe₂(0001) on 1 of MgV₂O₆(201), with [11-20] along [010], in 32.9 Å² and 99 atoms; the film is strained by +2.9% and −2.2% in the plane and −0.1% along its normal", "values": {"valence_offset_eV": 3.17, "conduction_offset_eV": 0.4, "work_of_separation_J_per_m2": 0.31, "shortest_distance_across_A": 3.04, "interface_dipole_eV": -1.25, "alignment": "staggered (type II), with the lower conduction edge in MgV₂O₆ and the higher valence edge in MoTe₂"}, "standard_errors": {}, "definitions": {"valence_offset_eV": "The film's valence edge less the substrate's.", "conduction_offset_eV": "The film's conduction edge less the substrate's.", "work_of_separation_J_per_m2": "The energy to part the interface into two relaxed slabs, with the film still strained.", "shortest_distance_across_A": "The shortest distance between an atom of the substrate and one of the film.", "interface_dipole_eV": "How far joining raises the film's levels against the substrate's, from where a common vacuum level puts them."}, "search": ["the learned potential PET-MAD, with D3's dispersion, relaxed 32 placings, and has a work of separation of 0.44 J/m² for this one", "MgV₂O₆ ends, before relaxing and in one cell of its face, in O, O at 1.0 Å, MgV₂O at 1.7 Å, O at 1.9 Å", "MoTe₂ ends, before relaxing and in one cell of its face, in Te, Mo at 1.8 Å"], "other_endings": [], "bonding": "shortest distance across 3.04 Å (Te–O, the film's atom first); contacts within 1.17 times their covalent radii and 0.7 Å of both atoms' shortest: none", "structure": {"cell_A": [[3.469, 0.0, 0.0], [1.734, 9.483, 0.0], [0.0, 0.0, 61.44]], "symbols": "O O O V Mg V O O O O O O V Mg V O O O O O O V Mg V O O O O O O V Mg V O O O O O O V Mg V O O O O O O V Mg V O O O O O O V Mg V O O O Te Mo Te Te Mo Te Te Mo Te Te Mo Te Te Mo Te Te Mo Te Te Mo Te Te Mo Te Te Mo Te Te Mo Te Te Mo Te Te Mo Te", "substrate_atoms": 63, "positions_from_the_learned_potential_A": [[3.47, 5.3, 6.59], [3.47, 0.52, 7.82], [3.47, 7.97, 8.06], [3.47, 5.71, 8.1], [3.47, 2.26, 8.79], [1.73, 8.46, 8.46], [1.74, 6.36, 8.38], [3.47, 4.21, 8.97], [1.74, 1.9, 9.71], [1.74, 8.7, 10.12], [3.47, 6.38, 10.73], [1.73, 4.31, 11.19], [1.73, 2.2, 11.38], [3.47, 8.27, 11.35], [3.47, 4.89, 11.4], [3.47, 2.69, 11.54], [1.73, 0.69, 12.07], [1.73, 7.81, 12.59], [3.47, 5.14, 13.06], [1.73, 2.81, 13.63], [3.47, 0.76, 14.13], [1.73, 8.11, 14.24], [1.73, 4.71, 14.31], [1.73, 1.3, 14.38], [3.47, 8.66, 14.48], [1.73, 6.61, 14.98], [3.47, 4.27, 15.55], [1.73, 1.6, 16.03], [1.73, 8.74, 16.6], [3.47, 6.69, 17.1], [3.47, 4.56, 17.2], [3.47, 1.16, 17.27], [1.73, 7.24, 17.34], [1.73, 5.11, 17.44], [3.47, 3.06, 17.94], [1.73, 0.72, 18.51], [1.73, 7.53, 18.99], [3.47, 5.19, 19.56], [1.73, 3.15, 20.06], [1.73, 1.02, 20.16], [3.47, 7.09, 20.23], [3.47, 3.69, 20.3], [3.47, 1.56, 20.41], [3.47, 8.99, 20.9], [1.73, 6.66, 21.48], [3.47, 3.97, 21.95], [1.74, 1.64, 22.48], [1.74, 9.1, 23.01], [1.73, 6.92, 23.12], [1.73, 3.57, 23.16], [1.74, 0.12, 23.13], [3.47, 7.48, 23.37], [1.73, 5.44, 23.86], [3.47, 3.1, 24.45], [1.74, 0.43, 24.83], [1.74, 7.63, 25.61], [3.47, 5.47, 26.09], [3.47, 3.34, 26.1], [3.47, 0.12, 25.71], [1.73, 6.1, 26.36], [1.74, 3.84, 26.53], [3.47, 1.81, 26.78], [1.74, 6.45, 27.92], [3.48, 1.09, 54.85], [1.74, 2.16, 53.07], [3.48, 1.09, 51.28], [1.74, 2.22, 47.81], [3.47, 1.14, 46.02], [1.74, 2.22, 44.23], [3.47, 1.14, 40.7], [1.74, 2.21, 38.91], [3.47, 1.14, 37.12], [1.75, 2.24, 33.65], [3.48, 1.19, 31.84], [1.75, 2.26, 30.05], [1.74, 4.25, 54.85], [3.48, 5.32, 53.07], [1.74, 4.25, 51.28], [3.47, 5.38, 47.81], [1.74, 4.31, 46.02], [3.47, 5.38, 44.23], [1.74, 4.3, 40.7], [3.47, 5.37, 38.91], [1.74, 4.3, 37.12], [3.48, 5.43, 33.63], [1.75, 4.32, 31.87], [3.48, 5.38, 30.08], [3.48, 7.41, 54.85], [1.74, 8.49, 53.07], [3.48, 7.41, 51.28], [1.74, 8.54, 47.81], [3.47, 7.47, 46.02], [1.74, 8.54, 44.23], [3.47, 7.46, 40.7], [1.74, 8.54, 38.91], [3.47, 7.46, 37.12], [1.75, 8.57, 33.61], [3.48, 7.51, 31.81], [1.75, 8.6, 30.04]], "relaxed_positions_A": [[3.47, 5.3, 6.59], [3.47, 0.52, 7.82], [3.47, 7.97, 8.06], [3.47, 5.71, 8.1], [3.47, 2.26, 8.79], [1.73, 8.46, 8.46], [1.74, 6.36, 8.38], [3.47, 4.21, 8.97], [1.74, 1.9, 9.71], [1.74, 8.7, 10.12], [3.47, 6.38, 10.73], [1.73, 4.31, 11.19], [1.73, 2.2, 11.38], [3.47, 8.27, 11.35], [3.47, 4.89, 11.4], [3.47, 2.69, 11.54], [1.73, 0.69, 12.07], [1.73, 7.81, 12.59], [3.47, 5.14, 13.06], [1.73, 2.81, 13.63], [3.47, 0.76, 14.13], [1.73, 8.11, 14.24], [1.73, 4.71, 14.31], [1.73, 1.3, 14.38], [3.47, 8.66, 14.48], [1.73, 6.61, 14.98], [3.47, 4.27, 15.55], [1.73, 1.6, 16.03], [1.73, 8.74, 16.6], [3.47, 6.69, 17.1], [3.47, 4.56, 17.2], [3.47, 1.16, 17.27], [1.73, 7.24, 17.34], [1.73, 5.11, 17.44], [3.47, 3.06, 17.94], [1.73, 0.72, 18.51], [1.73, 7.53, 18.99], [3.47, 5.19, 19.56], [1.73, 3.15, 20.06], [1.73, 1.02, 20.16], [3.47, 7.09, 20.23], [3.47, 3.69, 20.3], [3.47, 1.56, 20.41], [3.47, 8.99, 20.9], [1.73, 6.66, 21.48], [3.47, 3.97, 21.94], [1.73, 1.64, 22.46], [1.73, 9.09, 23.01], [1.73, 6.9, 23.14], [1.73, 3.52, 23.19], [1.74, 0.12, 23.14], [3.47, 7.47, 23.35], [1.74, 5.41, 23.83], [3.47, 3.08, 24.42], [1.74, 0.42, 24.83], [1.74, 7.59, 25.52], [3.47, 5.45, 26.07], [3.47, 3.34, 26.08], [3.47, 0.08, 25.73], [1.74, 6.08, 26.34], [1.74, 3.85, 26.49], [3.47, 1.81, 26.75], [1.74, 6.48, 27.88], [3.48, 1.09, 54.84], [1.75, 2.17, 53.06], [3.48, 1.09, 51.26], [1.74, 2.22, 47.8], [3.47, 1.15, 46.01], [1.74, 2.22, 44.22], [3.47, 1.14, 40.69], [1.74, 2.22, 38.9], [3.48, 1.14, 37.11], [1.74, 2.23, 33.68], [3.48, 1.17, 31.88], [1.74, 2.25, 30.09], [1.75, 4.25, 54.84], [3.48, 5.33, 53.06], [1.75, 4.25, 51.26], [3.47, 5.38, 47.8], [1.74, 4.31, 46.01], [3.47, 5.38, 44.22], [1.74, 4.3, 40.69], [3.48, 5.38, 38.9], [1.74, 4.3, 37.11], [3.48, 5.42, 33.66], [1.74, 4.31, 31.91], [3.48, 5.35, 30.1], [3.48, 7.42, 54.84], [1.75, 8.49, 53.06], [3.48, 7.42, 51.26], [1.74, 8.54, 47.8], [3.47, 7.47, 46.01], [1.74, 8.54, 44.22], [3.47, 7.47, 40.69], [1.74, 8.54, 38.9], [3.48, 7.46, 37.11], [1.74, 8.55, 33.63], [3.48, 7.48, 31.83], [1.74, 8.6, 30.07]], "largest_force_eV_per_A": 0.017}, "run_times": ["structure search with the learned potential PET-MAD and D3 (99 atoms): 282 s on 16 vCPUs (AMD EPYC).", "r²SCAN+rVV10 potentials and edges of a bulk crystal in our DFT code, 2 runs (6 to 9 atoms): 4 to 6 s each on 16 vCPUs (AMD EPYC).", "HSE06 band edges of a bulk crystal in our DFT code, 2 runs (6 to 9 atoms): 11 to 31 s each on 16 vCPUs (Intel Xeon).", "r²SCAN+rVV10 relaxation of a slab in our DFT code, 3 runs (36 to 99 atoms): 26 to 350 s each on 16 vCPUs (AMD EPYC).", "r²SCAN+rVV10 single point of a slab in our DFT code, 3 runs (36 to 99 atoms): 15 to 92 s each on 16 vCPUs (AMD EPYC)."]}